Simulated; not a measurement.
{"material": "R-3m PdCoO₂(01-12) on F-43m BN(110)", "family": "metals on semiconductors and insulators", "design": {"substrate": "BN F-43m", "film": "PdCoO2", "fit": 1}, "method": "One abrupt interface between two stoichiometric slabs in vacuum, at 0 K, with the film strained to the substrate. Indices are on the axes of each space group's standard setting. Each crystal was relaxed beforehand in r²SCAN+rVV10 in VASP. The learned potential PET-MAD ranked its faces and endings, and with D3 chose the arrangement, and but for magnetic metals and some other magnets set the film's thinning and inner displacements and each slab's far face, which DFT holds as they are. r²SCAN+rVV10 in our DFT code (PAW, 480 eV, dipole correction) relaxed up to 6 Å on each side of the interface, and the same atoms of each slab alone, for up to three pairs of endings. The values are those of the pair with the highest work of separation less the cost of its two cuts, which is the potential's less what the bare slabs gain in DFT. Band edges are those of the unstrained bulk crystals in HSE06, plus any spin–orbit shift from r²SCAN in VASP, lined up by the atoms' potentials in each slab's middle, and followed to the interface along any field there.", "check_against_measurements": {"summary": "The barriers were compared with published measurements on 249 pairs, whatever face was measured and with a pair's two barriers related by its measured gap, and were 0.45 eV off for electrons and 0.53 for holes (root mean square), with the largest misses on wide gaps. Their differences between two substrates under one metal beat predicting none, though for electrons only narrowly without the gaps of over 5 eV, but those between two metals on one substrate didn't: they were 0.44 eV off against 0.38, though 70% of those measured at 0.2 eV or more had the right sign. The works were compared with those of 62 pairs, mostly from liquid drops on ceramics or glass and then raised by 28% (the median by which the solid metals' calculated surface energies exceed their liquids' measured surface tensions), and were 0.76 J/m² too high on average, most of all on nitrides, SiC and diamond, and their differences were worse than predicting none (1.04 against 0.54 J/m²). The dipole is unchecked. Where two metals' barriers were calculated to differ by 0.65 eV or more, the measured difference was typically a third of that, so a ranking of metals is the calculation's, and may not hold in real contacts. The 25 electron barriers that were calculated at 0.6 eV or less, with 1.5 eV or more for holes, were 0.5 eV too low on average. About a fifth of the library was added after this comparison: most of its magnets, ordered alloys and semimetals, every crystal of over 24 atoms, and those with Pr, Nd or a noble gas. Eleven electron barriers with those metals, seven of them Cr's, were then 0.77 eV off, or 0.43 without Cr on BN, which was 2.2 eV too low. Three more were stopped unfinished.", "properties": {"electron barrier": {"bar": "missed, with an error in a change of substrate of 0.63 eV, against a bar of 0.40 and 1.31 for predicting no change", "least_change_taken_as_resolved": "0.65 eV"}, "hole barrier": {"bar": "missed, with an error in a change of substrate of 0.80 eV, against a bar of 0.40 and 1.71 for predicting no change", "least_change_taken_as_resolved": "0.8 eV"}}, "failed": {"a barrier's change between two metals on one substrate": "an error of 0.44 eV, against a bar of 0.40 and 0.38 for predicting no change", "work of separation": "an error in a change of 1.04 J/m², against a bar of 0.45 and 0.54 for predicting no change"}}, "warnings": ["Nothing tests how far the two crystals would react in time, or whether this interface could be grown. Other faces, endings or oxygen contents can give very different values."], "caution": "Some of these results are doubtful; see the notes after them.", "substrate": {"formula": "BN", "space_group": "F-43m", "lattice_lengths_A": [3.611, 3.611, 3.611], "face": "(110)", "cells_in_the_ending": 1, "outer_planes_before_relaxing": "BN, BN at 1.3 Å, BN at 2.6 Å", "on_the_relaxed_bare_face": "each element's outermost atom lies at a depth of 0.0 Å for N and 0.2 Å for B", "hse06_gap_eV": 5.79, "r2scan_rvv10_gap_without_spin_orbit_coupling_eV": 4.96, "spin_orbit_coupling_included": false, "bare_ionisation_energy_eV": 7.97, "bare_electron_affinity_eV": 2.18}, "film": {"formula": "PdCoO2", "space_group": "R-3m", "lattice_lengths_A": [2.817, 2.817, 17.74], "face": "(01-12)", "cells_in_the_ending": 1, "outer_planes_before_relaxing": "O, PdCo at 0.5 Å, O at 1.1 Å, O at 2.4 Å", "on_the_relaxed_bare_face": "each element's outermost atom lies at a depth of 0.0 Å for O, 0.5 Å for Co and 0.5 Å for Pd", "note": "The lattice lengths are the unstrained crystal's, and the bare levels the strained film's.", "bare_work_function_eV": 4.97}, "fit": "3 cells of PdCoO₂(01-12) on 6 of BN(110), with [01-1-1] along [1-1-1], in 55.3 Å² and 192 atoms; the film is strained by +4.7% and +2.0% in the plane and −2.6% along its normal", "values": {"electron_barrier_eV": 3.44, "hole_barrier_eV": 2.35, "work_of_separation_J_per_m2": 0.98, "shortest_distance_across_A": 1.48, "interface_dipole_eV": -0.65}, "standard_errors": {}, "definitions": {"electron_barrier_eV": "The substrate's conduction edge less the Fermi level.", "hole_barrier_eV": "The Fermi level less the substrate's valence edge.", "work_of_separation_J_per_m2": "The energy to part the interface into two relaxed slabs, with the film still strained.", "shortest_distance_across_A": "The shortest distance between an atom of the substrate and one of the film.", "interface_dipole_eV": "How far joining raises the film's levels against the substrate's, from where a common vacuum level puts them."}, "search": ["the learned potential PET-MAD, with D3's dispersion, relaxed 32 placings, and has a work of separation of 1.06 J/m² for this one", "BN ends, before relaxing and in one cell of its face, in BN, BN at 1.3 Å, BN at 2.6 Å", "PdCoO₂ ends, before relaxing and in one cell of its face, in O, PdCo at 0.5 Å, O at 1.1 Å, O at 2.4 Å"], "other_endings": [], "bonding": "shortest distance across 1.48 Å (O–B, the film's atom first); contacts within 1.17 times their covalent radii and 0.7 Å of both atoms' shortest: O–B 3.6 per nm² at 1.48–1.51 Å, Co–N 3.6 per nm² at 2.01–2.12 Å, Pd–N 3.6 per nm² at 2.09–2.43 Å, Co–B 1.8 per nm² at 2.10 Å, Pd–B 1.8 per nm² at 2.35 Å", "structure": {"cell_A": [[5.106, 3.611, 0.0], [-5.106, 7.221, 0.0], [0.0, 0.0, 38.4]], "symbols": "B N B N B N B N B N B N B N B N B N B N B N B N B N B N B N B N B N B N B N B N B N B N B N B N B N B N B N B N B N B N B N B N B N B N B N B N B N B N B N B N B N B N B N B N B N B N B N B N B N B N B N B N B N B N B N B N B N B N B N B N B N B N B N B N B N B N O Co Pd O O Co Pd O O Co Pd O O Co Pd O O Co Pd O O Co Pd O O Co Pd O O Co Pd O O Co Pd O O Co Pd O O Co Pd O O Co Pd O O Co Pd O O Co Pd O O Co Pd O", "substrate_atoms": 132, "positions_from_the_learned_potential_A": [[-2.55, 7.03, 7.25], [-1.28, 6.38, 7.03], [-1.28, 5.41, 8.26], [-2.55, 4.53, 8.27], [2.55, 7.22, 9.6], [-1.28, 6.32, 9.58], [-1.28, 5.42, 10.85], [-2.55, 4.51, 10.85], [-2.55, 7.22, 12.13], [-1.28, 6.32, 12.13], [-1.28, 5.42, 13.4], [-2.55, 4.51, 13.4], [-2.55, 3.61, 14.68], [-1.28, 6.32, 14.68], [-1.28, 5.42, 15.96], [-2.55, 4.51, 15.96], [2.56, 7.22, 17.22], [-1.26, 6.31, 17.24], [-1.25, 5.4, 18.56], [-2.53, 4.53, 18.54], [2.56, 7.06, 19.62], [-1.29, 6.39, 19.77], [2.55, 3.42, 7.25], [3.83, 2.76, 7.03], [-1.28, 9.02, 8.26], [-2.55, 8.14, 8.27], [-2.55, 7.22, 9.6], [-1.28, 9.93, 9.58], [-1.28, 9.03, 10.85], [-2.55, 8.12, 10.85], [2.55, 3.61, 12.13], [-1.28, 9.93, 12.13], [-1.28, 9.03, 13.4], [-2.55, 8.12, 13.4], [-2.55, 7.22, 14.68], [3.83, 2.71, 14.68], [-1.28, 9.03, 15.96], [-2.55, 8.12, 15.96], [-2.54, 7.21, 17.19], [3.82, 2.72, 17.2], [-1.27, 9.04, 18.49], [-2.54, 8.13, 18.48], [-2.55, 7.07, 19.52], [3.83, 2.75, 19.68], [-0.0, 3.42, 7.25], [1.28, 2.76, 7.03], [1.28, 1.8, 8.26], [-0.0, 0.92, 8.27], [0.0, 10.83, 9.6], [1.28, 2.71, 9.58], [1.28, 1.81, 10.85], [0.0, 0.9, 10.85], [-0.0, 3.61, 12.13], [1.28, 2.71, 12.13], [1.28, 1.81, 13.4], [0.0, 0.9, 13.4], [5.11, 3.61, 14.68], [1.28, 2.71, 14.68], [1.28, 1.81, 15.96], [0.0, 0.9, 15.96], [5.1, 3.61, 17.2], [1.27, 2.71, 17.22], [1.28, 1.78, 18.49], [-0.02, 0.91, 18.49], [-0.04, 10.67, 19.54], [1.31, 2.61, 19.72], [-0.0, 7.03, 7.25], [1.28, 6.38, 7.03], [1.28, 5.41, 8.26], [-0.0, 4.53, 8.27], [0.0, 3.61, 9.6], [1.28, 6.32, 9.58], [1.28, 5.42, 10.85], [0.0, 4.51, 10.85], [-0.0, 7.22, 12.13], [1.28, 6.32, 12.13], [1.28, 5.42, 13.4], [0.0, 4.51, 13.4], [0.0, 3.61, 14.68], [1.28, 6.32, 14.68], [1.28, 5.42, 15.96], [-0.0, 4.51, 15.96], [-0.0, 3.61, 17.24], [1.27, 6.32, 17.22], [1.26, 5.41, 18.54], [0.01, 4.5, 18.56], [0.05, 3.45, 19.77], [1.26, 6.45, 19.63], [-0.0, 10.64, 7.25], [-3.83, 6.38, 7.03], [1.28, 9.02, 8.26], [-0.0, 8.14, 8.27], [0.0, 7.22, 9.6], [-3.83, 6.32, 9.58], [1.28, 9.03, 10.85], [0.0, 8.12, 10.85], [-0.0, 10.83, 12.13], [-3.83, 6.32, 12.13], [1.28, 9.03, 13.4], [-0.0, 8.12, 13.4], [0.0, 7.22, 14.68], [-3.83, 6.32, 14.68], [1.28, 9.03, 15.96], [-0.0, 8.12, 15.96], [0.0, 7.22, 17.22], [-3.82, 6.32, 17.22], [1.28, 9.01, 18.49], [-0.0, 8.17, 18.47], [-0.01, 7.29, 19.75], [-3.84, 6.41, 19.74], [2.55, 7.03, 7.25], [-1.28, 2.76, 7.03], [3.83, 5.41, 8.26], [2.55, 4.53, 8.27], [2.55, 3.61, 9.6], [-1.28, 2.71, 9.58], [3.83, 5.42, 10.85], [2.55, 4.51, 10.85], [2.55, 7.22, 12.13], [-1.28, 2.71, 12.13], [3.83, 5.42, 13.4], [2.55, 4.51, 13.4], [2.55, 3.61, 14.68], [-1.28, 2.71, 14.68], [3.83, 5.42, 15.96], [2.55, 4.51, 15.96], [2.54, 3.62, 17.23], [-1.28, 2.71, 17.24], [3.81, 5.4, 18.54], [2.53, 4.53, 18.54], [2.54, 3.51, 19.76], [-1.27, 2.71, 19.8], [3.37, 4.32, 31.37], [-0.02, 0.12, 30.91], [1.81, 3.22, 30.86], [0.15, 2.04, 30.54], [4.84, 3.55, 29.11], [-0.18, 1.8, 28.67], [3.22, 2.4, 28.63], [1.61, 1.26, 28.2], [-0.55, 1.54, 26.84], [1.24, 1.0, 26.37], [2.94, 4.01, 26.37], [1.34, 2.86, 25.91], [0.89, 0.75, 24.51], [0.98, 2.62, 24.09], [4.39, 3.23, 23.96], [2.77, 2.1, 23.46], [0.55, 2.38, 22.29], [2.21, 2.02, 21.61], [4.07, 4.9, 21.79], [2.4, 3.92, 21.2], [1.67, 6.73, 31.37], [-1.72, 2.52, 30.91], [0.11, 5.63, 30.86], [-1.56, 4.44, 30.54], [3.13, 5.95, 29.11], [-1.89, 4.21, 28.67], [1.52, 4.81, 28.63], [-0.1, 3.67, 28.2], [-2.25, 3.95, 26.84], [-0.46, 3.41, 26.37], [1.24, 6.42, 26.37], [-0.38, 5.29, 25.92], [-0.82, 3.13, 24.57], [-0.74, 5.01, 24.11], [2.67, 5.57, 24.19], [1.06, 4.47, 23.74], [-1.18, 4.66, 22.32], [0.57, 4.19, 21.76], [2.33, 7.09, 22.01], [0.72, 5.9, 21.62], [-0.03, 9.13, 31.37], [-3.42, 4.93, 30.91], [-1.59, 8.03, 30.86], [-3.26, 6.85, 30.54], [1.43, 8.36, 29.11], [-3.59, 6.62, 28.67], [-0.18, 7.22, 28.63], [-1.8, 6.08, 28.2], [-3.95, 6.36, 26.84], [-2.17, 5.82, 26.37], [-0.46, 8.82, 26.37], [-2.08, 7.69, 25.87], [-2.54, 5.59, 24.54], [-2.43, 7.47, 24.01], [0.93, 8.08, 24.1], [-0.66, 6.89, 23.6], [-2.76, 7.26, 22.15], [-0.96, 6.51, 21.78], [0.97, 9.44, 21.75], [-0.25, 8.03, 21.0]], "relaxed_positions_A": [[-2.55, 7.03, 7.25], [-1.28, 6.38, 7.03], [-1.28, 5.41, 8.26], [-2.55, 4.53, 8.27], [2.55, 7.22, 9.6], [-1.28, 6.32, 9.58], [-1.28, 5.42, 10.85], [-2.55, 4.51, 10.85], [-2.55, 7.22, 12.13], [-1.28, 6.32, 12.13], [-1.28, 5.42, 13.4], [-2.55, 4.51, 13.4], [-2.55, 3.61, 14.68], [-1.28, 6.32, 14.68], [-1.28, 5.42, 15.96], [-2.55, 4.51, 15.96], [2.56, 7.21, 17.22], [-1.26, 6.31, 17.24], [-1.25, 5.39, 18.58], [-2.54, 4.53, 18.55], [2.56, 7.07, 19.66], [-1.29, 6.39, 19.78], [2.55, 3.42, 7.25], [3.83, 2.76, 7.03], [-1.28, 9.02, 8.26], [-2.55, 8.14, 8.27], [-2.55, 7.22, 9.6], [-1.28, 9.93, 9.58], [-1.28, 9.03, 10.85], [-2.55, 8.12, 10.85], [2.55, 3.61, 12.13], [-1.28, 9.93, 12.13], [-1.28, 9.03, 13.4], [-2.55, 8.12, 13.4], [-2.55, 7.22, 14.68], [3.83, 2.71, 14.68], [-1.28, 9.03, 15.96], [-2.55, 8.12, 15.96], [-2.53, 7.2, 17.2], [3.82, 2.71, 17.21], [-1.27, 9.03, 18.5], [-2.55, 8.12, 18.48], [-2.55, 7.08, 19.54], [3.82, 2.74, 19.71], [-0.0, 3.42, 7.25], [1.28, 2.76, 7.03], [1.28, 1.8, 8.26], [-0.0, 0.92, 8.27], [0.0, 10.83, 9.6], [1.28, 2.71, 9.58], [1.28, 1.81, 10.85], [0.0, 0.9, 10.85], [0.0, 3.61, 12.13], [1.28, 2.71, 12.13], [1.28, 1.81, 13.4], [0.0, 0.9, 13.4], [5.11, 3.61, 14.68], [1.28, 2.71, 14.68], [1.28, 1.81, 15.96], [0.0, 0.9, 15.96], [5.1, 3.6, 17.2], [1.27, 2.7, 17.23], [1.27, 1.77, 18.51], [-0.02, 0.91, 18.5], [-0.05, 10.69, 19.58], [1.32, 2.6, 19.73], [-0.0, 7.03, 7.25], [1.28, 6.38, 7.03], [1.28, 5.41, 8.26], [-0.0, 4.53, 8.27], [0.0, 3.61, 9.6], [1.28, 6.32, 9.58], [1.28, 5.42, 10.85], [0.0, 4.51, 10.85], [0.0, 7.22, 12.13], [1.28, 6.32, 12.13], [1.28, 5.42, 13.4], [0.0, 4.51, 13.4], [0.0, 3.61, 14.68], [1.28, 6.32, 14.68], [1.28, 5.42, 15.96], [0.0, 4.51, 15.96], [-0.0, 3.61, 17.25], [1.28, 6.32, 17.22], [1.26, 5.41, 18.54], [0.01, 4.5, 18.57], [0.05, 3.48, 19.83], [1.26, 6.45, 19.65], [-0.0, 10.64, 7.25], [-3.83, 6.38, 7.03], [1.28, 9.02, 8.26], [-0.0, 8.14, 8.27], [0.0, 7.22, 9.6], [-3.83, 6.32, 9.58], [1.28, 9.03, 10.85], [0.0, 8.12, 10.85], [0.0, 10.83, 12.13], [-3.83, 6.32, 12.13], [1.28, 9.03, 13.4], [0.0, 8.12, 13.4], [0.0, 7.22, 14.68], [-3.83, 6.32, 14.68], [1.28, 9.03, 15.96], [0.0, 8.12, 15.96], [0.01, 7.22, 17.22], [-3.82, 6.32, 17.22], [1.28, 9.01, 18.5], [-0.0, 8.17, 18.47], [-0.02, 7.3, 19.75], [-3.84, 6.42, 19.75], [2.55, 7.03, 7.25], [-1.28, 2.76, 7.03], [3.83, 5.41, 8.26], [2.55, 4.53, 8.27], [2.55, 3.61, 9.6], [-1.28, 2.71, 9.58], [3.83, 5.42, 10.85], [2.55, 4.51, 10.85], [2.55, 7.22, 12.13], [-1.28, 2.71, 12.13], [3.83, 5.42, 13.4], [2.55, 4.51, 13.4], [2.55, 3.61, 14.68], [-1.28, 2.71, 14.68], [3.83, 5.42, 15.96], [2.55, 4.51, 15.96], [2.55, 3.61, 17.24], [-1.28, 2.71, 17.24], [3.81, 5.4, 18.55], [2.53, 4.53, 18.54], [2.54, 3.51, 19.75], [-1.27, 2.71, 19.82], [3.43, 4.34, 31.34], [0.04, 0.14, 30.88], [1.87, 3.24, 30.83], [0.2, 2.06, 30.52], [4.89, 3.57, 29.08], [-0.13, 1.82, 28.64], [3.28, 2.42, 28.6], [1.66, 1.28, 28.17], [-0.49, 1.56, 26.81], [1.3, 1.02, 26.34], [3.0, 4.03, 26.34], [1.4, 2.88, 25.89], [0.94, 0.77, 24.48], [1.02, 2.63, 24.07], [4.44, 3.25, 23.92], [2.82, 2.12, 23.42], [0.58, 2.39, 22.27], [2.24, 2.04, 21.55], [4.09, 4.91, 21.78], [2.4, 3.94, 21.19], [1.73, 6.75, 31.34], [-1.66, 2.55, 30.88], [0.17, 5.65, 30.83], [-1.5, 4.46, 30.52], [3.19, 5.97, 29.08], [-1.83, 4.23, 28.64], [1.57, 4.83, 28.6], [-0.04, 3.69, 28.17], [-2.19, 3.97, 26.81], [-0.41, 3.43, 26.34], [1.3, 6.44, 26.34], [-0.32, 5.3, 25.9], [-0.78, 3.14, 24.55], [-0.7, 5.02, 24.1], [2.7, 5.57, 24.2], [1.1, 4.48, 23.73], [-1.16, 4.68, 22.32], [0.58, 4.19, 21.74], [2.37, 7.1, 22.01], [0.76, 5.89, 21.6], [0.03, 9.15, 31.34], [-3.36, 4.95, 30.88], [-1.53, 8.05, 30.83], [-3.2, 6.87, 30.52], [1.49, 8.38, 29.08], [-3.53, 6.64, 28.64], [-0.13, 7.24, 28.6], [-1.74, 6.1, 28.17], [-3.89, 6.38, 26.81], [-2.11, 5.84, 26.34], [-0.41, 8.84, 26.34], [-2.02, 7.71, 25.84], [-2.5, 5.61, 24.52], [-2.38, 7.48, 23.98], [0.98, 8.09, 24.08], [-0.61, 6.9, 23.58], [-2.72, 7.26, 22.1], [-0.93, 6.51, 21.76], [1.01, 9.41, 21.74], [-0.24, 8.04, 21.01]], "largest_force_eV_per_A": 0.118}, "notes_on_the_results": {"known_limit": "Against measurements of liquid metals on crystals with a gap, this method's works of separation did worse than predicting no change. They are those of ideal, clean faces, and can be many times the measured ones, above all on diamond, SiC and nitrides. Our DFT code often warns that a k-mesh, which is shifted off Γ, lacks the crystal's symmetry. For 107 bulk crystals with that warning, the HSE06 gaps were within 0.1 eV of VASP's. Its effect on the slabs is untested. "}, "run_times": ["structure search with the learned potential PET-MAD and D3 (192 atoms): 682 s on 16 vCPUs (AMD EPYC).", "r²SCAN+rVV10 potentials and edges of a bulk crystal in our DFT code (2 atoms): 5 s on 16 vCPUs (AMD EPYC).", "HSE06 band edges of a bulk crystal in our DFT code (2 atoms): 6 s on 16 vCPUs (AMD EPYC).", "r²SCAN+rVV10 relaxation of a slab in our DFT code, 3 runs (60 to 192 atoms): 43 to 2,316 s each on 16 vCPUs (AMD EPYC, Intel Xeon).", "r²SCAN+rVV10 single point of a slab in our DFT code, 3 runs (60 to 192 atoms): 52 to 253 s each on 16 vCPUs (AMD EPYC, Intel Xeon)."]}